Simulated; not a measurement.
{"film": "amorphous InGaZnO₄ of low density (4.75 g/cm³)", "defect": "a doubly ionised oxygen vacancy", "series": "Oxygen vacancies in whole cells of amorphous In–Ga–Zn oxides, from film to film", "method": "Plane-wave PAW DFT in our DFT code, at the one k-point (¼, ¼, ¼) and at the film's own fixed lattice. r²SCAN found the structures, with the middle of a smooth cutoff at 330 eV in the searches and then at 540 eV. HSE06, DD-PBE0 and HISS are single points at those structures, at 510 eV. DD-PBE0 has 1/ε∞ = 0.337 of exact exchange, by the film's calculated ε∞, and HISS is a double range-separated hybrid. An even number of electrons was relaxed without spin, and then tested for a lower magnetic state in r²SCAN, but not in the hybrids. \"HSE06, relaxed\" has each structure converged again in HSE06. The search alone was at the k-point (½, ½, ½). A site is named by the metals about its O in the perfect film. A vacancy's site is the O's place that is left over when all O are matched to those by the least movement. The vacancy was relaxed at every O, and again with each near O halfway into it. Further starts came from a learned potential, which relaxed nine hard shakes at every O, and annealed the 16 lowest sites for 16 ps at up to 900 K. The neutral vacancy was relaxed at every O and about the lowest ionised forms, with metals drawn together, but had no anneal of its own, which may raise the level. A neutral form counts only if it keeps its electrons, though one that gives them to the conduction band may lie lower. A minimum or a hop wasn't kept if its atoms that move over 0.5 Å (16 or more, for a neutral form) form a chain across the cell, and so join their own images. A glass can relax for good when it's disturbed. So at low or limiting minima the defect was undone and the film relaxed, and any gain of over 0.05 eV was added back there, and at each minimum that is nearer to that film than to the first. That test can miss a gain, so a low site may still owe some of its depth to one. It can also find a gain that a form hadn't taken, which puts that form too high. A vacancy's O was put back in its own place and in other holes, 24 of them for the lowest sites. Hops between those minima were then tried in rounds, the likeliest to carry the flow first, by nudged elastic bands, and each saddle was converged and relaxed down both sides. It gets the lesser of their gains, and lies no lower than either. A converged elastic band also joins its own ends, at its top, and a low one that failed to was run longer, with twice the images. A band can step over a narrow saddle or a gain, or pass through a minimum or a hop that spans the cell, and so may join its ends too low. A minimum's chain across the cell was counted from the first film. But once the search had ended, up to two refused minima of charge +2 were tested further, if they lay over 0.05 eV under the lowest and had no chain as counted from a film that had relaxed for good. Each was kept if it stayed that low after more tests for a gain, and also after allowing for its change against plain vacancies in a cell four times as large. A gain that those tests found was also added back at any kept minimum that is nearer to its film than to every earlier one. The long-range barrier is the top of the lowest way that was found from a site to its own periodic image, over the cell's lowest site, without the zero-point energy. The diffusivity D is that of one defect in equilibrium on the whole periodic network, as the mean of three axes. The search aims at the lowest way in any direction, so D is often that of one channel, which repeats from cell to cell. Rates are from harmonic transition-state theory with quantum modes and no thermal expansion, times Skodje and Truhlar's tunnelling factor for a parabolic barrier. A prefactor is one saddle's rate divided by exp(−barrier/kT), so it includes the zero-point energy, which the barrier leaves out. Every method's rate has r²SCAN's prefactor, in which any other mode within 15 cm⁻¹ of zero counts as 15. The modes are the whole cell's, at the search's settings. A site's share of the time includes its vibrations' free energy, and a rate from the lowest site counts only for that site's share. Only the sites and saddles that matter most were converged at 540 eV, and have their own hybrids and modes. The rest keep the search's energies, moved as those moved on average, though a hybrid can reorder them by a few tenths of an eV. A linear fit of ours, of the hybrids' energies to interatomic distances, then picked any further minima of charge +2 that a hybrid might put under the lowest, and up to three of those were converged too. One was passed over if it lay in another relaxed film, or if its own or a neighbour's undoing showed a gain in r²SCAN, or by that fit one of over half its depth in a hybrid. No value is the fit's. It also picked saddles to converge, where their assumed heights made a hybrid's way across seem too low or too high. A step's free energy is never taken as lower than that of either end. Where unconverged minima more than halved D in that way, the weightiest were converged too. A missed hop would make D too low, and a missed deeper site too high. A real film also has rarer and deeper sites than one cell, and other defects that trap, so fewer defects should move more slowly there. A formation energy has the Fermi level at the same method's conduction edge, with the atoms at rest, counts O from ½O₂ and H from ½H₂, and has Kumagai and Oba's correction for a charge's images, as the mean over the cell's converged structures at that charge. The level is the Fermi level at which the lowest forms that were found at the two charges tie, wherever they lie in the cell. It's counted from that edge, so one in the gap is negative. D is the vacancy's, as the net flow of O that it carries, and not a tracer's. D at the edge is for the Fermi level at the conduction edge, if the ionised vacancy freely becomes the cell's lowest neutral one, which is assumed not to move. That one's hops would raise it, and a lower neutral form would lower it. It leaves out the charge +1, and the change in vibrations between those two. In, Ga and Zn count as bonded to O within 2.65, 2.35 and 2.5 Å, and to H within 2.45, 2.2 and 2.25. A bond to O is broken or made if it passes that by 0.15 Å on both sides.", "film's_making": "The film is modelled by 8 cubic, periodic and stoichiometric cells of 168 atoms, with no surface and no hydrogen of their own. A learned potential cooled each from a melt, at 10 K/ps from 1,900 to 700 K, in a swollen box that it then released, which left it less dense, with wider voids. r²SCAN relaxed the cells to zero pressure, though a cube keeps a shear stress of about 1 GPa, and aged them: it put a vacancy (neutral, and +2) or a proton at each O, or a hydride beside each metal atom, relaxed, undid that and relaxed again, and kept any form that was over 0.04 eV lower with no O–O or metal–metal bond. A wider search can still find lower ones. A sputtered or ALD film isn't made so, and its structure may differ.", "known_errors": "An ionised vacancy's change fills much of so small a cell, so one cell's figures are rough. In six cells of different compositions, r²SCAN's search went on with more starts at every O, about 65% more hops and a longer anneal at 1,000 K. That found a lower way across in three, by 0.10 to 0.32 eV, and moved the barrier by 0.13 eV (root mean square; 9%) and D at 300 °C by 0.9 of a decade. In 12 cells the lowest site and the two weightiest saddles were converged again in a cell eight times as large, in r²SCAN at the lower cutoff and with no new search. The heights of 19 saddles moved by 0.27 eV (root mean square; 19% of the mean barrier), and by up to 0.8, while 5 didn't converge. None of those cells was of lowered density. A minimum that is nearer to several relaxed films than to the first takes the greatest of their gains, which may be too much. At the search's own sites every method takes r²SCAN's gain, which the lowest has in about a third of the cells. Some of a site's depth in a hybrid may be a gain of the film's that r²SCAN lacks. The remaining tests were of single hops in such films. At the full cutoff and with opposite finite differences, 12 hops' r²SCAN prefactors moved by 0.08 of a decade (root mean square; 20%), but the harmonic approximation itself wasn't tested. At the same structures, 31 r²SCAN barriers differed in VASP by 0.05 eV (root mean square; 6%). Against the RPA at the same structures, 36 barriers of defects with H were on average 12% lower in r²SCAN, and 7 to 8% in HSE06 and DD-PBE0, while HISS's scattered by 12%. For 24 of bare vacancies, the root mean square difference was 5% in HSE06 and DD-PBE0, 10% in r²SCAN and 14% in HISS.", "lab_check": "We found no measured barrier or rate that is known to be this defect's, so these values are unchecked. Models of films' anneals and transistors' drift that were built on like calculations have missed their tests against measurements.", "cell": {"name": "cell 5", "atoms": "In24 Ga24 Zn24 O96", "side_Å": 13.77, "film's_density_g/cm³": 4.75, "defects_per_cm³": "4e+20"}, "search": "652 relaxations and 630 tried hops gave 532 minima and 324 saddles that were kept. Of those, 7 sites and 12 tops were converged at 540 eV and kept, which in r²SCAN at 300 °C have 83% of the defect's time and 77% of the resistance. The main ones are given.", "lowest_sites": [{"site": "O 138 (InZn2)", "film's_change": {"furthest_move": "Zn by 0.81 Å", "move_over_0.5_Å": "2 Zn, 2 O and 1 In", "bonds_broken": "1 Zn–O", "bonds_made": "2 Zn–O"}, "over_the_lowest_eV": {"r²SCAN": 0.0, "HSE06": 0.12, "DD-PBE0": 0.16, "HISS": 0.23, "HSE06, relaxed": 0.06}, "share_of_the_defect's_time_in_r²SCAN": {"100 °C": "32%", "400 °C": "15%"}}, {"site": "O 138 (InZn2)", "film's_change": {"furthest_move": "Zn by 0.79 Å", "move_over_0.5_Å": "2 Zn and 3 O", "bonds_broken": "2 Zn–O", "bonds_made": "1 In–O and 2 Zn–O"}, "over_the_lowest_eV": {"r²SCAN": 0.02, "HSE06": 0.13, "DD-PBE0": 0.16, "HISS": 0.19, "HSE06, relaxed": 0.09}, "share_of_the_defect's_time_in_r²SCAN": {"100 °C": "29%", "400 °C": "22%"}}, {"site": "O 84 (Ga2Zn)", "film's_change": {"furthest_move": "O by 0.54 Å", "move_over_0.5_Å": "1 O and 1 Zn"}, "over_the_lowest_eV": {"r²SCAN": 0.03, "HSE06": 0.0, "DD-PBE0": 0.0, "HISS": 0.0, "HSE06, relaxed": 0.0}, "share_of_the_defect's_time_in_r²SCAN": {"100 °C": "5%", "400 °C": "5%"}}], "lowest_way_across_in_r²SCAN": {"steps": 27, "sites": "O 138 (InZn2), O 112 (In2Zn2), O 79 (In2Zn2), O 133 (In2GaZn), O 118 (InGaZn), O 95 (In2Zn), O 118 (InGaZn), O 87 (In2GaZn), O 72 (In2Ga2), O 122 (InGa2), O 87 (In2GaZn), O 166 (InGaZn2), O 153 (In2Ga), O 98 (InGa2), O 93 (InGaZn), O 138 (InZn2)"}, "limiting_steps": [{"step": "O moves into the vacancy", "top": "a saddle", "sites": ["InZn2", "In2Zn2"], "O_moves_Å": 1.79, "film's_change": {"furthest_move": "O by 1.79 Å", "move_over_0.5_Å": "4 O and 2 In", "bonds_broken": "2 In–O and 1 Zn–O", "bonds_made": "2 Zn–O"}, "moving_O's_metals": "Zn at 1.92 Å (4 O), In at 1.98 Å (4 O)", "atoms_within_3.5_Å_of_the_moving_O_xyz": "O 0.00 0.00 0.00; Zn 0.93 0.36 -1.64; In -1.82 0.55 0.54; O 0.39 2.37 -1.54; O 0.22 -1.13 -2.71; Zn 1.11 2.74 0.41; O -2.97 -1.15 1.16; O -2.84 1.84 -0.80", "imaginary_wavenumber_cm⁻¹": 104, "over_the_lowest_site_eV": {"r²SCAN": 1.24, "HSE06": 1.33, "DD-PBE0": 1.43, "HISS": 1.59, "HSE06, relaxed": 1.31}, "prefactor_from_r²SCAN's_lowest_site_THz": {"100 °C": 6.1, "200 °C": 5.5, "300 °C": 5.2, "400 °C": 5.1}, "share_of_the_network's_resistance_in_r²SCAN": {"100 °C": "29%", "400 °C": "10%"}}, {"step": "the film rearranges about the defect", "top": "a saddle", "sites": ["InGaZn"], "O_moves_Å": 1.88, "film's_change": {"furthest_move": "O by 1.88 Å", "move_over_0.5_Å": "3 O, 1 Zn and 1 Ga", "bonds_broken": "1 Ga–O and 1 Zn–O", "bonds_made": "1 In–O, 1 Ga–O and 1 Zn–O"}, "moving_O's_metals": "Ga at 1.79 Å (4 O), In at 2.03 Å (5 O)", "atoms_within_3.5_Å_of_the_moving_O_xyz": "O 0.00 0.00 0.00; Ga 0.78 -0.89 1.34; In -1.41 -0.74 -1.26; Ga -1.75 0.76 1.59; O -0.41 -0.28 2.64; O -2.71 0.05 0.18; O 2.46 -0.12 1.50; O -1.00 0.43 -2.95; O -1.13 -2.87 -0.67; O 0.92 -2.76 1.30; O 2.84 -0.22 -1.52; Ga 3.43 0.51 0.03", "imaginary_wavenumber_cm⁻¹": 133, "over_the_lowest_site_eV": {"r²SCAN": 1.35, "HSE06": 1.74, "DD-PBE0": 2.03, "HISS": 2.29, "HSE06, relaxed": 1.74}, "prefactor_from_r²SCAN's_lowest_site_THz": {"100 °C": 74.0, "200 °C": 48.0, "300 °C": 38.0, "400 °C": 33.0}, "share_of_the_network's_resistance_in_r²SCAN": {"100 °C": "16%", "400 °C": "20%"}}, {"step": "O moves into the vacancy", "top": "a saddle", "sites": ["Ga2Zn", "InGaZn"], "O_moves_Å": 2.09, "film's_change": {"furthest_move": "O by 2.09 Å", "move_over_0.5_Å": "5 O, 2 Zn and 2 In", "bonds_broken": "2 In–O and 2 Zn–O", "bonds_made": "2 In–O and 1 Zn–O"}, "moving_O's_metals": "Ga at 1.79 Å (4 O), Zn at 1.88 Å (3 O), Zn at 2.06 Å (5 O)", "atoms_within_3.5_Å_of_the_moving_O_xyz": "O 0.00 0.00 0.00; Ga 0.28 1.68 -0.54; Zn -0.92 -1.63 0.20; Zn -0.29 0.49 1.98; O -1.47 -1.05 1.90; O 0.74 2.43 1.05; O 1.53 1.57 -1.89; O -1.35 2.45 -1.06; O 1.36 0.14 2.91; O -1.24 -2.94 -1.03; In -2.97 1.12 -1.17", "imaginary_wavenumber_cm⁻¹": 104, "over_the_lowest_site_eV": {"r²SCAN": 1.29, "HSE06": 1.64, "DD-PBE0": 1.8, "HISS": 1.98, "HSE06, relaxed": 1.64}, "prefactor_from_r²SCAN's_lowest_site_THz": {"100 °C": 16.0, "300 °C": 11.0, "400 °C": 11.0}, "share_of_the_network's_resistance_in_r²SCAN": {"100 °C": "16%", "400 °C": "16%"}}, {"step": "the film rearranges about the defect", "top": "a saddle", "sites": ["InZn2"], "O_moves_Å": 1.81, "film's_change": {"furthest_move": "O by 1.81 Å", "move_over_0.5_Å": "3 O, 1 Zn and 2 Ga", "bonds_broken": "1 Ga–O and 1 Zn–O", "bonds_made": "1 In–O, 2 Ga–O and 2 Zn–O"}, "moving_O's_metals": "Ga at 1.77 Å (4 O), In at 2.01 Å (5 O)", "atoms_within_3.5_Å_of_the_moving_O_xyz": "O 0.00 0.00 0.00; Ga 0.55 -0.90 1.43; In -1.56 -0.58 -1.13; O -0.73 -0.47 2.70; O 2.26 -0.32 1.70; Ga -2.10 0.61 1.87; O -2.90 -0.14 0.40; O 2.70 -0.55 -1.32; O 0.61 -2.77 1.31; O -1.21 -2.67 -1.19; O -1.29 0.37 -2.92; Ga 3.26 0.24 0.22; O -0.95 3.10 -1.14; Ga 0.17 -3.48 -0.31", "imaginary_wavenumber_cm⁻¹": 65, "over_the_lowest_site_eV": {"r²SCAN": 1.26, "HSE06": 1.62, "DD-PBE0": 1.84, "HISS": 2.15, "HSE06, relaxed": 1.59}, "prefactor_from_r²SCAN's_lowest_site_THz": {"100 °C": 42.0, "200 °C": 29.0, "300 °C": 24.0, "400 °C": 21.0}, "share_of_the_network's_resistance_in_r²SCAN": {"100 °C": "11%", "400 °C": "10%"}, "sets_the_barrier_in": ["r²SCAN"]}, {"step": "O moves into the vacancy", "top": "a saddle", "sites": ["In2Ga2", "In2Zn2"], "O_moves_Å": 2.07, "film's_change": {"furthest_move": "O by 2.07 Å", "move_over_0.5_Å": "7 O, 2 In and 2 Zn", "bonds_broken": "1 In–O, 1 Ga–O and 2 Zn–O", "bonds_made": "3 In–O and 1 Zn–O"}, "moving_O's_metals": "Zn at 1.95 Å (4 O), Zn at 2.00 Å (4 O), In at 2.19 Å (5 O)", "atoms_within_3.5_Å_of_the_moving_O_xyz": "O 0.00 0.00 0.00; Zn -1.45 1.26 -0.32; Zn -0.88 -1.17 -1.36; In 1.35 0.29 1.71; In 2.19 0.16 -1.59; O -1.81 0.36 -2.04; O 2.49 1.22 0.23; O 0.93 -1.52 -2.14; O 1.71 -1.72 1.59; O -0.41 0.79 2.78; Zn 1.72 -2.43 -0.26; In 1.11 2.81 -0.25; In -2.16 -0.18 2.31; O -2.84 1.25 1.02; O -0.89 3.10 -0.66", "imaginary_wavenumber_cm⁻¹": 96, "over_the_lowest_site_eV": {"r²SCAN": 1.4, "HSE06": 1.47, "DD-PBE0": 1.51, "HISS": 1.52, "HSE06, relaxed": 1.47}, "prefactor_from_r²SCAN's_lowest_site_THz": {"100 °C": 18.0, "200 °C": 22.0, "300 °C": 24.0, "400 °C": 25.0}, "share_of_the_network's_resistance_in_r²SCAN": {"100 °C": "1%", "400 °C": "7%"}, "sets_the_barrier_in": ["HSE06", "DD-PBE0", "HISS", "HSE06, relaxed"]}], "long-range_barrier_eV": {"r²SCAN": 1.26, "HSE06": 1.47, "DD-PBE0": 1.51, "HISS": 1.52, "HSE06, relaxed": 1.47}, "its_range_across_methods": {"eV": 0.27, "percent_of_their_mean": 18}, "that_barrier_plus_the_lowest_site's_formation_energy_eV": {"r²SCAN": 4.13, "HSE06": 4.46, "DD-PBE0": 5.81, "HISS": 5.33, "HSE06, relaxed": 4.53}, "plainly_relaxed_vacancies_over_the_lowest_site_in_r²SCAN_eV": {"least": 0.0, "median": 1.59}, "level_(+2/0)_between_the_lowest_forms,_from_the_conduction_edge_eV": {"r²SCAN": -0.06, "HSE06": -0.2, "DD-PBE0": -0.79, "HISS": -0.46, "HSE06, relaxed": -0.25}, "diffusivity": {"100 °C": {"log10_of_D_in_cm²/s": {"r²SCAN": -18.2, "HSE06": -20.8, "DD-PBE0": -21.3, "HISS": -21.3, "HSE06, relaxed": -20.8}, "range_in_decades": 3.1, "log10_of_D_at_the_edge": {"r²SCAN": -19.5, "HSE06": -25.9, "DD-PBE0": -42.4, "HISS": -33.6, "HSE06, relaxed": -26.9}}, "200 °C": {"log10_of_D_in_cm²/s": {"r²SCAN": -14.8, "HSE06": -16.7, "HISS": -17.1, "HSE06, relaxed": -16.7}, "range_in_decades": 2.3, "log10_of_D_at_the_edge": {"r²SCAN": -15.6, "HSE06": -20.5, "DD-PBE0": -33.6, "HISS": -26.6, "HSE06, relaxed": -21.3}}, "300 °C": {"log10_of_D_in_cm²/s": {"r²SCAN": -12.5, "HSE06": -14.0, "DD-PBE0": -14.3, "HISS": -14.3, "HSE06, relaxed": -14.0}, "range_in_decades": 1.8}, "400 °C": {"log10_of_D_in_cm²/s": {"r²SCAN": -10.9, "HSE06": -12.1, "DD-PBE0": -12.4, "HISS": -12.5, "HSE06, relaxed": -12.2}, "range_in_decades": 1.5, "log10_of_D_at_the_edge": {"r²SCAN": -11.3, "HSE06": -14.5, "DD-PBE0": -23.8, "HISS": -19.0, "HSE06, relaxed": -15.1}}}, "Arrhenius_fit_of_D": {"activation_energy_eV": {"r²SCAN": 1.21, "HSE06": 1.45, "DD-PBE0": 1.47, "HISS": 1.47, "HSE06, relaxed": 1.43}, "log10_of_D0_in_cm²/s": {"r²SCAN": -1.8, "HSE06": -1.3, "DD-PBE0": -1.4, "HISS": -1.4, "HSE06, relaxed": -1.4}}, "notes": ["The defect was undone at 87 minima of charge +2, and gains of up to 0.44 eV were added back at 32 of all 532. Without that, r²SCAN's barrier in the search would be 1.38 eV and not 1.26.", "At 4 of the converged sites and tops the run in relaxed HSE06 failed or moved away, so the HSE06 single point stands in, plus the others' mean change on relaxing."], "run_times": ["rough r²SCAN relaxations of a search, in our DFT code, 340 runs (168 atoms): 53 to 1,522 s each on 4 vCPUs (AMD EPYC, Intel Xeon).", "rough r²SCAN searches for saddles, from guesses or nudged elastic bands, with their descents, in our DFT code, 242 runs (167 atoms): 157 to 6,124 s each on 4 vCPUs (AMD EPYC, Intel Xeon).", "rough r²SCAN nudged elastic bands with twice the images, and their saddles and descents, in our DFT code, 6 runs (167 atoms): 1,044 to 2,191 s each on 8 vCPUs (AMD EPYC, Intel Xeon).", "r²SCAN relaxation and single point, in our DFT code, 8 runs (167 atoms): 194 to 367 s each on 8 vCPUs (AMD EPYC, Intel Xeon).", "single points in HSE06, DD-PBE0, HISS, with the search for lower states, in our DFT code, 19 runs (167 atoms): 42 to 81 s each on one H100.", "HSE06 relaxation and single point, in our DFT code, 8 runs (167 atoms): 25 to 35 s each on one H100.", "the whole cell's rough r²SCAN force constants, by finite differences, in our DFT code, 18 runs (167 atoms): 143 to 203 s each on one H100.", "r²SCAN saddle search and single point, in our DFT code, 11 runs (167 atoms): 236 to 995 s each on 8 vCPUs (AMD EPYC, Intel Xeon).", "HSE06 saddle search and single point, in our DFT code, 9 runs (167 atoms): 40 to 101 s each on one H100.", "the molecule O₂ in each method, in our DFT code (2 atoms): 75 s on one H200."]}